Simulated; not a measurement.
{"series": "The size of Au on a site of Al in crystals with a gap, at the charge -2", "what_changes": "the host", "about": "These values are gathered from the members' own records, and the series may have further members that aren't given here. A pair of members is compared in the methods that have both. The methods disagree on it if two put it in opposite orders, each by more than any stated margin, and it's otherwise too close to tell if one is within that margin. Signs are counted likewise. A percentage is null where the mean size is within the margin. Agreement between methods doesn't show that they're right.", "quantities": [{"quantity": "the relaxation volume with the Fermi level tied to the valence band's edge, in Å³", "methods_and_checks": ["Plane-wave PAW DFT, from supercells' stresses, with each method on its own lattice. Against measurements, and as a share of their mean size, HSE06 missed the volumes of 12 dopants in Si, Ge, GaAs and diamond by 20% on average, the pressure shifts of 16 levels in Si, Ge, GaAs and InP by 19%, and the traceless dipoles of 6 defects in Si and diamond by 26%, with every clear sign right. Most of those levels' shifts are largely the band's own. No other host was checked, and so no oxide or nitride."], "members": [{"member": "wurtzite AlN", "HSE06": 11.7, "DD-r²SCAN": 11.7, "r²SCAN": 11.6}, {"member": "α-Al2O3", "HSE06": 16.6, "DD-r²SCAN": 16.4, "r²SCAN": 16.7}], "agreement": {"margin": 0.7, "all methods": {"on_each_member's_sign": {"agree": 2, "disagree": 0}, "on_each_pair's_order": {"agree": 1, "disagree": 0}}, "DD-r²SCAN against HSE06": {"on_each_member's_sign": {"agree": 2, "disagree": 0}, "on_each_pair's_order": {"agree": 1, "disagree": 0}, "mean_difference": -0.1, "mean_absolute_difference_as_percent_of_the_mean_size": 0.7, "mean_absolute_difference_in_changes_between_members_as_percent_of_their_mean_size": 4.1}, "r²SCAN against HSE06": {"on_each_member's_sign": {"agree": 2, "disagree": 0}, "on_each_pair's_order": {"agree": 1, "disagree": 0}, "mean_difference": 0.0, "mean_absolute_difference_as_percent_of_the_mean_size": 0.7, "mean_absolute_difference_in_changes_between_members_as_percent_of_their_mean_size": 4.1}}}]}